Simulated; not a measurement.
{"formula": "ThTeO5", "space_group": "C2/c", "property": "orbital make-up of the electronic states", "method": {"name": "r²SCAN, with Löwdin's projections of the states", "program": "our DFT code", "known_error": "In our tests on 61 crystals, our DFT code and VASP agreed within 0.05 eV on a centre and 1 point on a share nine times in ten, but another choice of orbitals often changes a share by 10 to 60% of itself, and typically moves a centre by 0.1 eV, or by 0.3 for an early metal's d and 0.7 for a metal's p."}, "notes": ["Our DFT code projects the states on free atoms' orbitals, made orthogonal by Löwdin's method, and our own script averages over energy, so counts and shares are approximate.", "A shell's centre is the mean energy of the middle 80% of its filled states, over all its element's atoms, and its marks are the means around their 10% and 90% points. Its count includes its share of the bonds, so a formally empty shell has one too.", "What a shell has below the lowest energy that is counted, as in the 2s bands of N, O and F, is left out, so its count can be short.", "Energies are from the valence-band top, and states are counted down to −12 eV, or −17 for Te 5s. A shell may have gaps between its marks, so its centre is a mean and needn't be a level. Weight in a distant band can pull a mark far out, and the centre too.", "The shares of the highest filled and the lowest empty state are means over any states that are degenerate with them. Those within 0.3 eV can differ, since a flatter band nearby can outweigh that state.", "In reality the 5f states of Th are much changed by spin–orbit coupling and by correlation, which are left out, so their figures are only a rough guide.", "The rest of the states lies in shells that aren't named, such as most elements' outer s, or in no orbital, as between the atoms. Most metals' empty p shells aren't projected on, so their neighbours' counts and shares take in part of that weight.", "The d shell of Th is wide enough to take in part of the neighbours' states, so its weight in the filled states can be too high.", "The f shell of Th is empty in the free atom, so its count is mixed in from other states, and its weight in the filled states depends much on the projection.", "r²SCAN puts the empty f levels of Th too low, so their share of the lowest empty states can be too high.", "These states are calculated without spin–orbit coupling, which would split Te 5p, Th 5f and Th 6d.", "The remaining notes are on the crystal's structure and ground state.", "The gap in r²SCAN is typically 20 to 30% too narrow, by our tests."], "values": {"filled_shells": {"Th 6d": {"electrons_per_atom": 1.3, "centre_eV": -3.05, "lower_mark_eV": -6.0, "upper_mark_eV": -1.3}, "Th 5f": {"electrons_per_atom": 0.6, "centre_eV": -2.0, "lower_mark_eV": -4.6, "upper_mark_eV": -0.8}, "Te 5s": {"electrons_per_atom": 0.7, "centre_eV": -9.6, "lower_mark_eV": -13.8, "upper_mark_eV": -6.6}, "Te 5p": {"electrons_per_atom": 1.2, "centre_eV": -5.39, "lower_mark_eV": -7.7, "upper_mark_eV": -3.5}, "O 2p": {"electrons_per_atom": 4.9, "centre_eV": -2.27, "lower_mark_eV": -5.5, "upper_mark_eV": -0.6}}, "shares_within_0.3_eV_of_the_valence_band_top_percent": {"O 2p": 97, "Th 5f": 1, "Th 6d": 1, "the rest": 1}, "shares_within_0.3_eV_of_the_conduction_band_bottom_percent": {"O 2p": 35, "Te 5s": 33, "Th 6d": 11, "Th 5f": 6, "the rest": 15}, "shares_of_the_highest_filled_state_percent": {"O 2p": 99}, "shares_of_the_lowest_empty_state_percent": {"O 2p": 34, "Te 5s": 33, "Th 6d": 13, "Th 5f": 5, "the rest": 15}}, "structure": {"cell": {"a": 9.019, "b": 6.597, "c": 7.726, "beta": 115.39}, "sites": [["Th", "4e", 0, 0.4611, 0.25], ["Te", "4a", 0, 0, 0], ["O", "4e", 0, 0.076, 0.25], ["O", "8f", 0.009, 0.2888, 0.9723], ["O", "8f", 0.2288, 0.0153, 0.6168]], "relaxed_in": "r²SCAN", "starting_structure": "a guess, made by putting other elements into another crystal's structure, and relaxing or resizing it with learned potentials"}, "ground_state": {"method": "r²SCAN", "program": "our DFT code", "energy_above_hull_meV_per_atom": 0, "magnetic_order": "none"}, "run_times": {"this_property": ["Our DFT code, r²SCAN single point with density of states (14 atoms, 100 k-points, 968-point k-mesh for the density of states): 39 s on 16 vCPUs (Intel Xeon)."]}}